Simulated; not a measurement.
{"series": "Selective deposition: each precursor on a layer of BuPO₃H₂ [butylphosphonic acid] on bare TiN(100)", "what_changes": "the precursor", "about": "These values are gathered from the members' own records, and the series may have further members that aren't given here. A pair of members is compared in the methods that have both. The methods disagree on it if two put it in opposite orders, each by more than any stated margin, and it's otherwise too close to tell if one is within that margin. Signs are counted likewise. A percentage is null where the mean size is within the margin. Agreement between methods doesn't show that they're right.", "quantities": [{"quantity": "the whole precursor's adsorption energy on the full layer, in eV", "methods_and_checks": ["Plane-wave PAW DFT on slabs in the DFT code. Learned potentials proposed the structures, r²SCAN+rVV10 converged them, and any other method is a single point on those. Energies have no zero-point terms. Each member has the fastest of its searched reactions, by transition-state theory at 250 °C and 10 Pa, so the sort can change along the series. A product can fall back until its by-product leaves, or until a further step uses it up, which is assumed to take a second. An H atom that splits off an arriving molecule on a metal is assumed not to return. The layer is one packing in a small periodic cell, on an ideal slab, and a missing molecule repeats in every cell. A real layer has a range of gaps, and boundaries and dirt, and can spread aside to make room. A co-reactant can also change it, as by hydrolysing a silane's remaining ligands. So these numbers don't say whether a real film grows. No barrier in a layer has been checked against a measurement. Forty cases on layers were searched again, from another seed and with twice the effort. In r²SCAN+rVV10, 76 bound states moved by 0.06 eV on average (5% of the binding), and three were lower by 0.2 to 0.9 eV. 126 reactions' tops moved by 0.15 eV (13% of their mean distance from the gas's level): 12 were lower by 0.2 to 1.3 eV, and 14 higher by 0.2 to 1.0. So the fastest rate at 250 °C moved over a hundredfold on 17 of 75 faces. Both searches share their potentials and their rules for sites, and can miss the same path. These are calculated steps on ideal slabs, and no forecast of whether or where a film grows, even where the methods agree. A rule that we built on such steps called 22 of 50 published cases of selective deposition rightly (44%), where always saying “no selectivity” gets 25."], "members": [{"member": "Hf(NMe₂)₄ [tetrakis(dimethylamido)hafnium]", "r²SCAN+rVV10": -0.56, "rev-vdW-DF2": -0.48, "optB88-vdW": -0.74}, {"member": "HfCl₄ [hafnium tetrachloride]", "r²SCAN+rVV10": -0.32, "rev-vdW-DF2": -0.28, "optB88-vdW": -0.43}, {"member": "MoCl₅ [molybdenum pentachloride]", "note": "It's held by a transfer of charge, with no bond, and so this depends on its coverage.", "r²SCAN+rVV10": -1.33, "rev-vdW-DF2": -0.96, "optB88-vdW": -1.21}, {"member": "MoO₂Cl₂ [dichlorodioxomolybdenum]", "r²SCAN+rVV10": -0.52, "rev-vdW-DF2": -0.43, "optB88-vdW": -0.57}]}, {"quantity": "the energy of the fastest reaction's top on the full layer, from the reactants, in eV"}, {"quantity": "the whole precursor's adsorption energy on the layer with one molecule missing, in eV", "methods_and_checks": ["Plane-wave PAW DFT on slabs in the DFT code. Learned potentials proposed the structures, r²SCAN+rVV10 converged them, and any other method is a single point on those. Energies have no zero-point terms. Each member has the fastest of its searched reactions, by transition-state theory at 250 °C and 10 Pa, so the sort can change along the series. A product can fall back until its by-product leaves, or until a further step uses it up, which is assumed to take a second. An H atom that splits off an arriving molecule on a metal is assumed not to return. The layer is one packing in a small periodic cell, on an ideal slab, and a missing molecule repeats in every cell. A real layer has a range of gaps, and boundaries and dirt, and can spread aside to make room. A co-reactant can also change it, as by hydrolysing a silane's remaining ligands. So these numbers don't say whether a real film grows. No barrier in a layer has been checked against a measurement. Forty cases on layers were searched again, from another seed and with twice the effort. In r²SCAN+rVV10, 76 bound states moved by 0.06 eV on average (5% of the binding), and three were lower by 0.2 to 0.9 eV. 126 reactions' tops moved by 0.15 eV (13% of their mean distance from the gas's level): 12 were lower by 0.2 to 1.3 eV, and 14 higher by 0.2 to 1.0. So the fastest rate at 250 °C moved over a hundredfold on 17 of 75 faces. Both searches share their potentials and their rules for sites, and can miss the same path. These are calculated steps on ideal slabs, and no forecast of whether or where a film grows, even where the methods agree. A rule that we built on such steps called 22 of 50 published cases of selective deposition rightly (44%), where always saying “no selectivity” gets 25."], "members": [{"member": "Hf(NMe₂)₄ [tetrakis(dimethylamido)hafnium]", "r²SCAN+rVV10": -0.59, "rev-vdW-DF2": -0.51, "optB88-vdW": -0.81}, {"member": "HfCl₄ [hafnium tetrachloride]", "r²SCAN+rVV10": -0.49, "rev-vdW-DF2": -0.38, "optB88-vdW": -0.62}, {"member": "MoCl₅ [molybdenum pentachloride]", "note": "It's held by a transfer of charge, with no bond, and so this depends on its coverage.", "r²SCAN+rVV10": -1.73, "rev-vdW-DF2": -1.26, "optB88-vdW": -1.6}, {"member": "MoO₂Cl₂ [dichlorodioxomolybdenum]", "note": "It's held by a transfer of charge, with no bond, and so this depends on its coverage.", "r²SCAN+rVV10": -0.8, "rev-vdW-DF2": -0.58, "optB88-vdW": -0.87}, {"member": "RuO₄ [ruthenium tetroxide]", "note": "It's held by a transfer of charge, with no bond, and so this depends on its coverage.", "r²SCAN+rVV10": -1.53, "rev-vdW-DF2": -1.06, "optB88-vdW": -1.36}]}, {"quantity": "the energy of the fastest reaction's top on the layer with one molecule missing, from the reactants, in eV"}]}